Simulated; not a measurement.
{"property": "segregation of a dopant, solute or vacancy to a planar fault", "host": "SiC", "host_structure": "zinc-blende", "fault": "antiphase boundary on (1 1 0)", "guest": "In on a site of Si, at a charge of −1", "series": ["Guests on sites of Si at the antiphase boundary on (1 1 0) in zinc-blende SiC"], "definition": "A segregation energy is that of the cell with the guest at a site, less that with it at the reference, 8.5 Å from the fault's middle. A negative one means that the fault binds the guest. The two elements change places across the boundary, so that as built like atoms bond, as many of each. As the clean fault relaxed, its two sides moved 0.4 Å sideways from the ideal structure's. The cell has a uniform background of opposite charge, and no free carriers. The record is for this charge alone, which needn't be the stable one.", "method": "r²SCAN, with plane waves and PAW, in a fixed periodic cell of 352 sites, in which the faults lie 17 Å apart and the guest 10.7 Å from its images. The learned potential PET-MAD, which knows no charge, relaxed 23 starts, with the guest or its neighbours pushed off each site. r²SCAN relaxed every atom, from each ideal site, shaken and without symmetry. The plane waves faded out smoothly about a cutoff of 390 eV, with Gaussian smearing of 0.01 eV, and energies are taken to zero width. The k-mesh was 2×2×1, shifted off Γ. The DFT code's search for lower electronic states ran on each final structure, and included magnetic ones. HSE06 and PBEsol repeated the main sites as single points on r²SCAN's structures, at 390 and 390 eV. The structures were scaled by 1.000 for PBEsol, which brings the pure host to that functional's own volume. There is no spin–orbit coupling, and no vibration or temperature. Neighbours are listed out to 2.30 Å, or to 1.22 times the nearest one's distance if that is more.", "known_errors": "No segregation energy has been checked against a measurement. Wider or longer cells moved ten guests' energies by 0.003 eV (3%) on average, and at most by 0.019. A search with about three times the starts, and harder shakes, changed one of 32 cases drawn at random by over 0.01 eV: an interstitial H, by 0.08. None of those guests had a lone pair.", "doubts": ["Some of these results are doubtful; see the notes after them."], "segregation_energy_on_the_site_nearest_the_fault's_middle_eV": {"r2SCAN": 0.35, "HSE06": 0.328, "PBEsol": 0.201}, "agreement": "The methods agree on the sign. They span 0.149, or 51% of their mean size.", "lowest_site_near_the_fault": {"height_ang": -2.32, "segregation_energy_eV": {"r2SCAN": -0.245, "HSE06": -0.241, "PBEsol": -0.232}}, "sites": [{"height_ang": -0.87, "segregation_energy_eV": {"r2SCAN": 0.35, "HSE06": 0.328, "PBEsol": 0.201}, "r2SCAN": {"without_the_guest": {"neighbours_ang": "1 C at 1.869, 2 C at 1.894, 1 Si at 2.290"}, "neighbours_ang": "1 C at 2.118, 2 C at 2.138, 1 Si at 2.388", "move_off_the_site_ang": 0.02, "gap_on_a_mesh_that_misses_the_band_edges_eV": 0.75}}, {"height_ang": -2.32, "segregation_energy_eV": {"r2SCAN": -0.245, "HSE06": -0.241, "PBEsol": -0.232}, "r2SCAN": {"without_the_guest": {"neighbours_ang": "2 C at 1.884, 1 C at 1.900, 1 C at 1.925"}, "neighbours_ang": "2 C at 2.134, 1 C at 2.147, 1 C at 2.178", "move_off_the_site_ang": 0.06, "gap_on_a_mesh_that_misses_the_band_edges_eV": 0.74}}, {"height_ang": -3.91, "segregation_energy_eV": {"r2SCAN": 0.237}, "r2SCAN": {"without_the_guest": {"neighbours_ang": "1 C at 1.866, 1 C at 1.881, 2 C at 1.886"}, "neighbours_ang": "4 C at 2.121", "move_off_the_site_ang": 0.01, "gap_on_a_mesh_that_misses_the_band_edges_eV": 0.9}}, {"height_ang": -5.43, "segregation_energy_eV": {"r2SCAN": -0.072}, "r2SCAN": {"without_the_guest": {"neighbours_ang": "2 C at 1.886, 1 C at 1.891, 1 C at 1.899"}, "neighbours_ang": "2 C at 2.124, 1 C at 2.132, 1 C at 2.140", "move_off_the_site_ang": 0.02, "gap_on_a_mesh_that_misses_the_band_edges_eV": 1.06}}, {"height_ang": -6.98, "segregation_energy_eV": {"r2SCAN": 0.119}, "r2SCAN": {"without_the_guest": {"neighbours_ang": "2 C at 1.882, 2 C at 1.887"}, "neighbours_ang": "4 C at 2.122", "move_off_the_site_ang": 0.0, "gap_on_a_mesh_that_misses_the_band_edges_eV": 1.13}}, {"height_ang": 8.52, "role": "the reference", "stands_at_eV": 0.0, "r2SCAN": {"without_the_guest": {"neighbours_ang": "4 C at 1.888"}, "neighbours_ang": "2 C at 2.123, 2 C at 2.130", "move_off_the_site_ang": 0.0, "gap_on_a_mesh_that_misses_the_band_edges_eV": 1.21}}], "clean_fault_r2SCAN": {"energy_mJ_per_m2": 2265, "expansion_along_the_normal_ang": 0.091, "volume_for_each_site_ang3": 10.39}, "perfect_crystal_r2SCAN": {"space_group": "F-43m (216)", "unstrained_cell_to_which_the_indices_refer": {"a_ang": 4.356, "b_ang": 4.356, "c_ang": 4.356, "alpha": 90.0, "beta": 90.0, "gamma": 90.0}, "bulk_modulus_at_fixed_shape_and_sites_GPa": 227, "unstrained_gap_eV": 1.72}, "structures_r2SCAN": {"about": "The atoms are those nearest the guest, in Å from it, with z along the fault's normal.", "cell_ang": [[6.161, -8.713, 0.0], [6.161, 8.713, 0.0], [0.0, 0.0, 34.066]], "at_a_height_of_-0.87_ang": ["In 0.000 0.000 0.000", "C 0.000 -1.215 -1.735", "C -1.718 1.264 0.149", "C 1.718 1.264 0.149", "Si 0.000 -1.541 1.825", "C -1.559 1.837 1.648", "C 1.560 1.838 1.648", "Si -1.537 -2.166 -1.493", "Si 1.537 -2.166 -1.492", "Si 0.000 0.006 -3.072", "Si -1.563 2.234 -1.437", "Si 1.563 2.234 -1.437", "Si 3.098 0.048 0.000", "Si -3.099 0.048 0.000", "C 0.000 -0.390 3.311", "Si 0.000 2.899 1.754", "C -1.558 -2.599 1.636", "C 1.558 -2.599 1.636"], "at_the_reference": ["In 0.000 0.000 0.000", "C 1.728 -1.233 0.000", "C -1.728 -1.233 0.000", "C 0.000 1.216 -1.749", "C 0.000 1.216 1.749", "Si 1.540 2.193 -1.575", "Si 1.540 2.193 1.575", "Si 3.108 -0.031 0.000", "Si -3.108 -0.031 0.000", "Si -1.540 2.193 -1.575", "Si -1.540 2.193 1.575", "Si 1.571 -2.208 -1.540", "Si 1.571 -2.208 1.540", "Si -1.571 -2.208 -1.540", "Si -1.571 -2.208 1.540", "Si 0.000 0.012 -3.129", "Si 0.000 0.012 3.129"]}, "notes_on_the_results": {"doubts": ["The two farthest sites differ by 0.119 eV, or 34% of the largest energy near the fault, so the reference is that uncertain."]}, "run_times": ["r²SCAN relaxation of the perfect crystal, in the DFT code (2 atoms): 8 s on 8 vCPUs (AMD EPYC).", "a search of a boundary's structures on the learned potential PET-MAD (44 atoms): 53 s on 16 vCPUs (Intel Xeon).", "r²SCAN relaxation of a fault, with single points of it and of the perfect crystal, in the DFT code (44 atoms): 201 s on 16 vCPUs (AMD EPYC).", "a search of a guest's sites and forms on the learned potential PET-MAD (352 atoms): 193 s on 16 vCPUs (Intel Xeon).", "r²SCAN runs of the wide cell without a guest, in the DFT code, 2 runs (352 atoms): 26 to 88 s each on 16 vCPUs (AMD EPYC, Intel Xeon).", "r²SCAN relaxation and single point of a guest at one site, in the DFT code, 6 runs (352 atoms): 376 to 540 s each on 16 vCPUs (AMD EPYC, Intel Xeon).", "HSE06 single points on r²SCAN's structures, in the DFT code (352 atoms): 2,899 s on 32 vCPUs (AMD EPYC 9755).", "PBEsol search for the perfect crystal's volume, in the DFT code (2 atoms): 3 s on 8 vCPUs (AMD EPYC).", "PBEsol single points on r²SCAN's structures, in the DFT code, 3 runs (352 atoms): 209 to 706 s each on 16 vCPUs (Intel Xeon)."]}